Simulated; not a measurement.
{"subject": "Segregation of Cl to the Σ3 (112)[1-10] symmetric tilt boundary of W (bcc)", "series": ["Guests at the Σ3 (112)[1-10] symmetric tilt boundary of W (bcc), in which the guest changes", "Cl at the grain boundaries of W (bcc), in which the boundary changes", "Cl at the Σ3 (112)[1-10] symmetric tilt boundary of bcc metals, in which the host changes"], "method": "Plane-wave PAW r²SCAN, at a cutoff of 360 eV, with no spin–orbit coupling, zero-point energy or entropy. The periodic cell has 120 sites and one guest for every 0.74 nm² of the boundary, 9.0 Å from its images. Its size is fixed, and its second boundary, whose atoms are held, is 13.0 Å away. The learned potential PET-MAD proposed forms at the boundary from 42 starts. r²SCAN relaxed 4 of those forms, mostly the likeliest to be lowest. The perfect crystal, in a cell of 128 sites, was searched likewise. The starts had the guest both on sites and in holes, and an atom that it replaces goes to the perfect crystal. A guest beside a vacancy wasn't tried, and a large one may lie lower there. Relaxations ran to 0.015 eV/Å, looser than the program's default, on 6 k-points with a Gaussian smearing of 0.25 eV. Each energy is a single point on 30 k-points, at a smearing of 0.15 eV, with a search for lower electronic states, extrapolated to no smearing. In those the program solves a few k-points and interpolates to the rest, which isn't its default, and the search's trials take a coarser mesh. The other cells' meshes are about as dense. The other methods are such single points on r²SCAN's lowest structures, scaled to their own volume of W: PBEsol (390 eV, lengths × 0.9952) and RPBE (390 eV, lengths × 1.0091). Neighbours are an element's atoms up to 1.25 times as far as its nearest. A segregation energy is a form's energy less that of the guest's lowest form in the perfect crystal, so a negative one means that the boundary binds it. Whether the guest would dissolve or precipitate isn't tested.", "known_errors": "In our tests on 14 cases in metals, twice the area moved the lowest segregation energy by 0.04 eV on average (6% of the mean size, and at most 0.20 eV), and the change in the work of separation by 0.05 eV on average (5% of the mean size, and at most 0.39 eV). Harder searches on other potentials found a form over 0.05 eV lower, in the bulk or at the boundary, in none of 40 random cases, and on the faces in 1 of 40.", "lab_check": "This sort missed its lab check, of segregation energies in metals. Differences between guests' enthalpies in one metal were off by 0.43 eV, or 139% of their measured size. The median of three of our higher-energy boundaries stood for a polycrystal. Ours is the lowest site's energy at 0 K, while a measurement is made hot, and averages over many sites.", "clean_boundary": {"method": "r²SCAN", "crystal": "bcc", "sigma": 3, "disorientation_deg": 60.0, "energy_J_m2": 0.831, "excess_volume_A": 0.09, "work_of_separation_J_m2": 6.65, "roomiest_hole_radius_A": 1.97, "roomiest_hole_radius_in_the_bulk_A": 1.77, "repeat_in_coincidence_cells": 1, "found_by": "A search of 3,727 trials on interatomic potentials, ranked by the learned PET-MAD, varied the grains' slide, the boundary's number of atoms and its repeat, at the crystal's composition. r²SCAN relaxed the lowest candidates, and this is the lowest of those that ended soundly, or the simplest that ties with it."}, "in_the_perfect_crystal": [{"form": "in place of W", "r²SCAN": {"site_without_the_guest": {"neighbours": "14 W at a mean 2.92 Å", "Voronoi_volume_A3": 15.9}, "guest_off_that_site_A": 0.56, "guest_to_neighbours_A": {"W": [2.47, 2.47, 2.47, 2.47, 2.69]}, "guest_Voronoi_volume_A3": 15.8, "largest_move_of_the_host_A": 0.08, "guest_Bader_charge_e": -0.8}}], "at_the_boundary": [{"form": "in place of W, 0.9 Å from the plane", "such_places_per_nm2": 16.26, "r²SCAN": {"site_without_the_guest": {"neighbours": "13 W at a mean 2.91 Å", "Voronoi_volume_A3": 16.2}, "guest_off_that_site_A": 0.6, "guest_to_neighbours_A": {"W": [2.38, 2.46, 2.48, 2.48]}, "guest_Voronoi_volume_A3": 16.3, "largest_move_of_the_host_A": 0.13, "guest_Bader_charge_e": -0.79, "segregation_energy_eV": -0.87}}, {"form": "in place of W, 2.6 Å from the plane (the tightest site)", "such_places_per_nm2": 16.26, "r²SCAN": {"site_without_the_guest": {"neighbours": "14 W at a mean 2.93 Å", "Voronoi_volume_A3": 15.9}, "guest_off_that_site_A": 0.52, "guest_to_neighbours_A": {"W": [2.41, 2.44, 2.44, 2.52, 2.88]}, "guest_Voronoi_volume_A3": 15.9, "largest_move_of_the_host_A": 0.18, "guest_Bader_charge_e": -0.81, "segregation_energy_eV": -0.32}}, {"form": "in place of W, on the plane (the roomiest site)", "such_places_per_nm2": 8.13, "r²SCAN": {"site_without_the_guest": {"neighbours": "14 W at a mean 2.96 Å", "Voronoi_volume_A3": 16.5}, "guest_off_that_site_A": 0.87, "guest_to_neighbours_A": {"W": [2.47, 2.48, 2.52, 2.53, 2.54, 2.8, 2.81]}, "guest_Voronoi_volume_A3": 16.3, "largest_move_of_the_host_A": 0.09, "guest_Bader_charge_e": -0.84, "segregation_energy_eV": -0.2}}, {"form": "interstitial, on the plane", "such_places_per_nm2": 16.26, "r²SCAN": {"nearest_site_of_the_clean_cell_A": 1.69, "guest_to_neighbours_A": {"W": [2.17, 2.22, 2.22, 2.29, 2.29, 2.71]}, "guest_Voronoi_volume_A3": 11.9, "largest_move_of_the_host_A": 0.48, "guest_Bader_charge_e": -1.19, "segregation_energy_eV": 1.05}}], "lowest_form": {"segregation_energy_eV": {"r²SCAN": -0.87, "PBEsol": -0.7, "RPBE": -0.76}, "agreement": "The methods agree on the sign. In r²SCAN, PBEsol and RPBE the boundary binds the guest. They span 0.17 eV, or 20% of the largest."}, "cohesion": {"method": "The cell is parted at the weakest cut that was found for the clean boundary (others may be as weak) by 13 Å of vacuum, with a dipole correction, and relaxed. The change in the work of separation is the guest's energy on the faces less that in its lowest form at the boundary (Rice and Wang's measure), so a positive one strengthens it and a negative one embrittles it. This is ideal brittle parting, with no plasticity, and it matters only as far as the guest gathers there. r²SCAN relaxed 2 of the potential's forms on the faces.", "lab_check": "This sort passed its lab check, of the sign of a guest's effect on cohesion in metals. Most of those measurements are loose, and the size of the change is unchecked.", "with_the_guest_in_its_lowest_form_on_or_just_under_either_face": {"form": "added, 2.1 Å beyond the outermost plane of a face", "r²SCAN": {"guest_to_neighbours_A": {"W": [2.45, 2.47]}, "largest_move_of_the_host_A": 0.08, "guest_Bader_charge_e": -0.63, "change_in_work_function_eV": 0.14, "segregation_energy_eV": -7.97}, "change_in_work_of_separation_eV_per_guest": {"r²SCAN": -7.1, "PBEsol": -6.42, "RPBE": -6.73}, "at_this_coverage": {"r²SCAN": {"J_m2": -1.54, "percent_of_the_clean_work": -23.2}}, "agreement": "The methods agree on the sign. In r²SCAN, PBEsol and RPBE it lowers the work of separation of the boundary. They span 0.68 eV, or 10% of the largest."}, "with_the_guest_left_where_that_cut_finds_it": {"form": "2.1 Å beyond the outermost plane of a face, with one W site left empty on the other face", "r²SCAN": {"site_without_the_guest": {"neighbours": "8 W at a mean 2.82 Å"}, "guest_to_neighbours_A": {"W": [2.45, 2.47]}, "largest_move_of_the_host_A": 0.09, "guest_Bader_charge_e": -0.63, "change_in_work_function_eV": 0.14, "segregation_energy_eV": -6.76}, "change_in_work_of_separation_eV_per_guest": {"r²SCAN": -5.89, "PBEsol": -5.26, "RPBE": -5.65}, "at_this_coverage": {"r²SCAN": {"J_m2": -1.28, "percent_of_the_clean_work": -19.2}}, "agreement": "The methods agree on the sign. In r²SCAN, PBEsol and RPBE it lowers the work of this parting, which isn't the easiest. They span 0.63 eV, or 11% of the largest."}}, "structure": {"about": "The lowest form at the boundary, relaxed in r²SCAN, in Å, from the guest outwards. The boundary is normal to z.", "cell": [[8.963, 0.0, 0.0], [4.482, 8.233, 0.0], [0.0, 0.0, 26.052]], "atoms": "Cl 0.00 0.00 0.00; W 0.00 0.47 2.34; W 0.00 -2.41 -0.53; W 2.24 -0.59 0.88; W -2.24 -0.60 0.88; W 2.25 1.23 -1.74; W -2.25 1.23 -1.74; W 0.00 -0.59 -3.05; W 0.00 3.09 -0.49; W 2.26 -1.52 -1.79; W -2.26 -1.52 -1.79; W 0.00 -2.36 2.28; W -2.28 2.22 0.88; W 2.28 2.22 0.88; W 0.00 2.15 -3.03; W 0.00 3.16 2.25; W 2.23 -3.31 0.89; W -2.23 -3.31 0.89; W 2.24 1.30 3.53; W -2.24 1.30 3.53; W 2.24 -1.44 3.52; W -2.24 -1.44 3.52; W 0.00 -3.33 -3.05; W 4.48 0.32 -0.48; W 0.00 -0.52 4.83; W 2.24 3.97 -1.75; W 2.24 0.34 -4.33; W -2.24 3.97 -1.75; W -2.24 0.34 -4.33; W 4.48 0.39 2.26; W -4.48 -2.45 -0.47; W 0.00 2.23 4.83; W 2.24 -2.41 -4.34; W -4.48 -0.59 -3.05; W -2.25 -2.41 -4.34; W 4.48 3.09 -0.47; W -4.48 -2.33 2.26; W 0.00 1.26 -5.63; W 2.24 3.08 -4.33; W -2.24 3.08 -4.33; W 0.00 -1.49 -5.61; W 2.23 4.05 3.53; W -2.24 4.05 3.53; W 4.48 2.16 -3.03; W 0.00 -3.27 4.83; W 4.48 3.13 2.27; W -4.48 -3.32 -3.05; W 2.24 0.39 6.11; W -2.24 0.39 6.11; W -4.48 -0.52 4.82; W 0.00 3.99 -5.62; W 2.24 -2.36 6.11; W -2.24 -2.36 6.11; W 4.48 2.22 4.82; W 2.24 3.13 6.11; W -2.24 3.13 6.11; W 4.48 1.25 -5.62; W 2.24 -0.57 -6.92; W -2.24 -0.57 -6.92; W -4.48 -3.26 4.82; W -4.48 -1.49 -5.63; W 0.00 1.29 7.41; W 0.00 -1.45 7.41; W 2.24 2.17 -6.92; W -2.25 2.17 -6.92; W 2.23 -3.32 -6.92; W -2.24 -3.32 -6.92; W 0.00 0.34 -8.20; W 4.48 3.99 -5.62; W 0.00 4.04 7.41; W 0.00 -2.40 -8.20; W 4.48 1.30 7.41; W 0.00 3.09 -8.21; W -4.48 -1.45 7.41; W 2.24 -0.54 8.70; W -2.24 -0.54 8.70; W 2.24 2.20 8.70; W -2.24 2.20 8.70; W 4.48 0.34 -8.20; W 4.48 4.04 7.41; W 2.24 -3.29 8.70; W -2.25 -3.29 8.70; W -4.49 -2.40 -8.21; W 4.48 3.09 -8.20; W 2.24 1.28 -9.50; W -2.24 1.28 -9.50; W 2.24 -1.47 -9.51; W -2.25 -1.47 -9.51; W 0.00 0.37 9.99; W 0.00 -2.38 9.99; W 0.00 3.11 9.99; W 2.24 4.02 -9.50; W -2.24 4.02 -9.50; W 0.00 -0.55 -10.76; W 4.48 0.36 9.99; W 0.00 2.19 -10.76; W -4.49 -2.38 9.99; W 0.00 -3.30 -10.76; W 4.48 3.11 9.99; W 2.24 1.29 11.29; W -2.25 1.29 11.29; W 2.24 -1.46 11.29; W -2.24 -1.46 11.29; W -4.49 -0.55 -10.76; W 4.48 2.19 -10.76; W -4.49 -3.30 -10.76; W 2.24 4.03 11.29; W -2.25 4.03 11.29; W 2.24 0.38 -12.13; W -2.24 0.38 -12.13; W 0.00 -0.55 12.55; W 2.24 -2.36 -12.13; W -2.24 -2.36 -12.13; W 2.24 3.13 -12.13; W -2.24 3.13 -12.13; W 0.00 2.19 12.55; W 0.00 -3.30 12.55; W -4.49 -0.55 12.55; W 4.48 2.19 12.55; W -4.49 -3.30 12.55"}, "run_times": ["relaxations with the learned potential PET-MAD, which propose the guest's sites, 3 runs (120 to 128 atoms): 73 to 240 s each on 16 vCPUs (AMD EPYC, Intel Xeon).", "r²SCAN relaxation, 14 runs (120 to 129 atoms): 110 to 1,172 s each on 8 vCPUs (AMD EPYC, Intel Xeon).", "r²SCAN single point, with a search for lower electronic states, in the DFT code, 7 runs (120 to 128 atoms): 365 to 1,391 s each on 16 vCPUs (AMD EPYC, Intel Xeon).", "PBEsol stresses of the perfect crystal, for its lattice, in the DFT code (1 atoms): 4 s on 16 vCPUs (AMD EPYC).", "PBEsol single point, with a search for lower electronic states, in the DFT code, 2 runs (128 atoms): 164 to 244 s each on 16 vCPUs (Intel Xeon).", "RPBE stresses of the perfect crystal, for its lattice, in the DFT code (1 atoms): 5 s on 16 vCPUs (AMD EPYC).", "RPBE single point, with a search for lower electronic states, in the DFT code, 2 runs (128 atoms): 200 to 275 s each on 16 vCPUs (Intel Xeon).", "PBEsol single point, with a search for lower electronic states, in the DFT code, 5 runs (120 to 121 atoms): 21 to 42 s each on one H100.", "RPBE single point, with a search for lower electronic states, in the DFT code, 5 runs (120 to 121 atoms): 22 to 63 s each on one H100.", "r²SCAN single point, with a search for lower electronic states, in the DFT code, 3 runs (120 to 121 atoms): 56 to 126 s each on one H100."]}